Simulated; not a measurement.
{"material": "amorphous As₂₃Ge₁₄Te₅₁Se₁₂", "family": "chalcogenide glasses", "design": {"Ge": 14, "As": 23, "Sb": 0, "Si": 0, "Ga": 0, "chalcogens": {"Te": 81, "Se": 19}}, "nominal_atomic_percent": {"As": 23, "Ge": 14, "Te": 51.03, "Se": 11.97}, "method": "One small cell of this glass, which a learned potential quenched from the melt. r²SCAN-D3 in the DFT code relaxed the atoms without spin, in a cell whose volume the potential had set, and HSE06 was run on the result. A gap lies between a cell's highest filled and lowest empty levels at Γ. The gap without tail states leaves about four orbitals per hundred atoms out of each band. The formation energy is from the elements' crystals, with no correction. The quench is many orders of magnitude faster than any real melt's, and the glass has no hydrogen or pores, so a deposited film may be denser or lighter. This composition may crystallise or unmix when it is really melted. In tests r²SCAN-D3 lowered the potential's resting cells by 20 to 75 meV/atom, so the potential's structures are approximate.", "check_against_measurements": "None of these values has been checked against measurements.", "atoms_in_the_cell": {"As": 18, "Ge": 11, "Se": 10, "Te": 41}, "shows_crystalline_order": false, "formation_energy_ev_per_atom": 0.054, "r2scan_gap_ev": 0.612, "r2scan_gap_without_tail_states_ev": 1.063, "hse06_gap_ev": 0.884, "hse06_gap_without_tail_states_ev": 1.409, "relaxation": {"converged": true, "steps": 9, "energy_change_ev": -2.037, "largest_force_left_ev_per_angstrom": 0.055}, "structure_from_the_learned_potential": {"cubic_cell_side_angstrom": 13.873, "positions_angstrom": {"As": [[5.999, 11.597, 8.437], [9.895, 10.66, 5.598], [13.439, 0.727, 1.295], [2.347, 1.283, 8.295], [12.689, 8.553, 6.917], [0.307, 2.406, 7.339], [2.249, 9.909, 5.715], [12.533, 2.993, 3.843], [6.234, 4.588, 1.098], [11.737, 6.05, 12.373], [4.884, 10.585, 11.892], [5.203, 9.335, 1.627], [10.704, 1.211, 6.393], [6.961, 13.243, 11.786], [12.343, 1.804, 13.2], [11.922, 9.607, 0.707], [0.078, 10.827, 1.588], [12.683, 11.032, 7.332]], "Ge": [[7.749, 3.522, 6.279], [4.891, 4.083, 8.235], [9.653, 10.687, 9.707], [3.439, 5.672, 2.878], [12.166, 4.118, 0.23], [6.725, 2.462, 2.259], [5.249, 11.593, 4.796], [3.762, 4.194, 0.858], [3.389, 7.63, 13.379], [7.91, 10.158, 4.182], [9.987, 5.359, 4.395]], "Se": [[12.006, 4.591, 5.574], [0.275, 12.664, 0.001], [5.756, 7.946, 13.614], [9.948, 4.343, 1.154], [5.563, 2.61, 6.502], [3.096, 3.202, 9.538], [6.992, 12.148, 3.253], [5.823, 5.685, 3.229], [5.97, 9.394, 5.353], [5.135, 13.016, 6.693]], "Te": [[0.118, 8.699, 4.645], [0.017, 4.57, 2.166], [6.991, 1.987, 12.233], [4.097, 6.215, 6.961], [3.196, 1.656, 0.924], [13.675, 5.5, 9.127], [8.668, 2.582, 4.016], [12.235, 10.811, 9.919], [12.487, 0.636, 8.311], [0.887, 7.922, 8.413], [11.141, 6.317, 9.745], [9.049, 13.007, 6.458], [4.655, 12.894, 10.412], [4.236, 9.65, 8.474], [2.291, 5.011, 5.154], [2.494, 9.472, 11.754], [2.693, 8.142, 2.041], [8.073, 0.893, 0.678], [5.971, 7.428, 9.176], [2.829, 5.253, 12.556], [1.372, 11.595, 7.559], [0.653, 2.394, 11.889], [10.938, 11.622, 13.17], [0.593, 1.516, 4.9], [10.917, 7.769, 3.502], [8.201, 6.064, 6.253], [11.169, 13.795, 2.409], [8.579, 8.9, 11.324], [12.623, 11.818, 3.683], [13.3, 8.131, 12.896], [8.781, 13.173, 9.908], [9.321, 6.266, 13.377], [2.844, 11.664, 3.814], [8.988, 9.266, 7.627], [1.118, 0.088, 10.375], [4.406, 11.556, 0.414], [6.752, 4.734, 9.949], [9.294, 2.605, 8.14], [8.464, 8.325, 2.416], [8.379, 10.634, 13.483], [4.586, 1.384, 3.275]]}}, "structure_relaxed_by_dft": {"cubic_cell_side_angstrom": 13.873, "positions_angstrom": {"As": [[6.231, 11.624, 8.644], [9.851, 10.795, 5.7], [13.477, 0.717, 1.236], [2.24, 1.152, 8.305], [12.626, 8.522, 6.944], [0.168, 2.226, 7.432], [2.226, 9.744, 5.908], [12.531, 3.043, 3.895], [6.368, 4.737, 0.897], [11.756, 6.063, 11.952], [4.661, 10.535, 11.716], [5.266, 9.282, 1.479], [10.809, 1.154, 6.353], [7.0, 13.563, 12.071], [12.415, 1.799, 13.179], [11.96, 9.461, 0.719], [0.075, 10.724, 1.542], [12.53, 10.963, 7.459]], "Ge": [[7.673, 3.458, 6.281], [4.86, 3.995, 8.09], [9.556, 10.83, 9.865], [3.648, 5.595, 2.886], [12.43, 4.213, 0.099], [6.873, 2.611, 2.079], [5.239, 11.34, 4.896], [3.866, 4.261, 0.751], [3.152, 7.702, 13.288], [7.981, 10.107, 4.143], [9.929, 5.332, 4.822]], "Se": [[11.999, 4.558, 5.769], [0.154, 12.523, 13.836], [5.545, 7.944, 13.359], [10.07, 4.197, 0.755], [5.49, 2.504, 6.339], [2.887, 3.27, 9.256], [6.854, 12.07, 3.302], [6.035, 5.864, 3.008], [6.03, 9.124, 5.232], [5.102, 12.753, 6.82]], "Te": [[0.08, 8.859, 4.693], [0.087, 4.491, 2.269], [7.422, 2.331, 12.154], [4.289, 6.322, 7.027], [3.424, 1.707, 0.679], [13.355, 5.495, 8.964], [8.825, 2.917, 3.916], [12.144, 10.722, 10.096], [12.323, 0.48, 8.415], [0.701, 7.98, 8.562], [10.832, 6.441, 9.482], [8.942, 13.202, 6.206], [4.649, 12.959, 10.576], [4.559, 9.617, 8.812], [2.44, 5.219, 5.118], [2.118, 9.62, 11.855], [2.762, 8.057, 2.033], [8.341, 0.961, 0.681], [5.973, 7.252, 9.487], [2.62, 5.278, 12.566], [1.235, 11.373, 7.794], [0.849, 2.3, 12.015], [10.991, 11.535, 13.284], [0.491, 1.464, 4.97], [10.882, 7.281, 3.458], [8.041, 6.062, 6.43], [11.277, 13.859, 2.418], [8.078, 9.229, 11.324], [12.67, 11.798, 3.636], [13.35, 7.995, 12.928], [8.949, 13.345, 10.323], [9.519, 6.379, 13.283], [2.832, 11.445, 3.972], [8.564, 9.65, 7.718], [1.129, 0.019, 10.449], [4.578, 11.566, 0.379], [6.859, 4.223, 9.713], [9.249, 2.447, 8.056], [8.821, 8.604, 2.164], [8.277, 10.918, 13.574], [4.685, 1.671, 3.156]]}}, "run_times": ["a learned potential's quench at 0.5 K/ps in LAMMPS, 4 melts to a run, 4 runs (400 atoms): 4,357 to 7,853 s each on 4 vCPUs (AMD EPYC, Intel Xeon).", "a learned potential's quench of 6 small cells in LAMMPS (78 atoms): 169 s on 4 vCPUs (Intel Xeon).", "r²SCAN-D3 relaxation, 6 runs (78 to 80 atoms): 135 to 818 s each on 16 vCPUs (AMD EPYC, Intel Xeon).", "r²SCAN-D3 single point, 6 runs (78 to 80 atoms): 13 to 39 s each on 16 vCPUs (AMD EPYC, Intel Xeon).", "HSE06 single point, 6 runs (78 to 80 atoms): 33 to 87 s each on 16 vCPUs (AMD EPYC, Intel Xeon)."]}